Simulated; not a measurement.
{"property": "segregation of a dopant, solute or vacancy to a planar fault", "host": "ZnS", "host_structure": "zinc-blende", "fault": "intrinsic stacking fault on (1 1 1)", "guest": "Cu on a site of Zn, at a charge of −1", "series": ["Guests on sites of Zn at the intrinsic stacking fault on (1 1 1) in zinc-blende ZnS"], "definition": "A segregation energy is that of the cell with the guest at a site, less that with it at the reference, 12.1 Å from the fault's middle. A negative one means that the fault binds the guest. The cell has a uniform background of opposite charge, and no free carriers. The record is for this charge alone, which needn't be the stable one. The fault is polar: in r²SCAN an electron's potential energy steps by +0.022 eV across it, as the height rises towards the cation face. So a negative guest lies 0.022 eV higher anywhere above the fault, until free carriers screen the step. Its energies are shifted to count from the crystal on the other side, with the repeated cell's own field taken out. Every method takes r²SCAN's step, so they agree more than they otherwise would.", "method": "r²SCAN, with plane waves and PAW, in a fixed periodic cell of 192 sites, in which the faults lie 25 Å apart and the guest 13.2 Å from its images. The learned potential PET-MAD, which knows no charge, relaxed 24 starts, with the guest or its neighbours pushed off each site. r²SCAN relaxed every atom, from each ideal site, shaken and without symmetry. The plane waves faded out smoothly about a cutoff of 450 eV, with Gaussian smearing of 0.01 eV, and energies are taken to zero width. The k-mesh was 2×2×1, shifted off Γ. The DFT code's search for lower electronic states ran on each final structure, and included magnetic ones. HSE06 and PBEsol repeated the main sites as single points on r²SCAN's structures, at 360 and 360 eV. The structures were scaled by 0.994 for PBEsol, which brings the pure host to that functional's own volume. There is no spin–orbit coupling, and no vibration or temperature. Neighbours are listed out to 2.85 Å, or to 1.22 times the nearest one's distance if that is more.", "known_errors": "No segregation energy has been checked against a measurement. Wider or longer cells moved ten guests' energies by 0.003 eV (3%) on average, and at most by 0.019. A search with about three times the starts, and harder shakes, changed one of 32 cases drawn at random by over 0.01 eV: an interstitial H, by 0.08. None of those guests had a lone pair.", "segregation_energy_on_the_site_nearest_the_fault's_middle_eV": {"r2SCAN": 0.036, "HSE06": 0.03, "PBEsol": 0.036}, "agreement": "The methods agree on the sign. They span 0.006, or 18% of their mean size.", "lowest_site_near_the_fault": {"height_ang": -5.85, "segregation_energy_eV": {"r2SCAN": 0.0, "HSE06": -0.004, "PBEsol": 0.001}}, "sites": [{"height_ang": 0.39, "segregation_energy_eV": {"r2SCAN": 0.036, "HSE06": 0.03, "PBEsol": 0.036}, "r2SCAN": {"without_the_guest": {"stacking": "hexagonal", "neighbours_ang": "4 S at 2.337", "bader_charge_e": 0.98}, "neighbours_ang": "1 S at 2.291, 3 S at 2.307", "move_off_the_site_ang": 0.03, "bader_charge_e": 0.53, "gap_on_a_mesh_that_misses_the_band_edges_eV": 2.13}}, {"height_ang": -2.73, "segregation_energy_eV": {"r2SCAN": 0.008, "HSE06": 0.004, "PBEsol": 0.011}, "r2SCAN": {"without_the_guest": {"stacking": "hexagonal", "neighbours_ang": "4 S at 2.337", "bader_charge_e": 0.97}, "neighbours_ang": "3 S at 2.301, 1 S at 2.307", "move_off_the_site_ang": 0.0, "bader_charge_e": 0.53, "gap_on_a_mesh_that_misses_the_band_edges_eV": 2.16}}, {"height_ang": 3.51, "segregation_energy_eV": {"r2SCAN": 0.039}, "r2SCAN": {"without_the_guest": {"stacking": "cubic", "neighbours_ang": "4 S at 2.334", "bader_charge_e": 0.97}, "neighbours_ang": "1 S at 2.286, 3 S at 2.305", "move_off_the_site_ang": 0.03, "bader_charge_e": 0.53, "gap_on_a_mesh_that_misses_the_band_edges_eV": 2.13}}, {"height_ang": -5.85, "segregation_energy_eV": {"r2SCAN": 0.0, "HSE06": -0.004, "PBEsol": 0.001}, "r2SCAN": {"without_the_guest": {"stacking": "cubic", "neighbours_ang": "4 S at 2.334", "bader_charge_e": 0.97}, "neighbours_ang": "4 S at 2.300", "move_off_the_site_ang": 0.0, "bader_charge_e": 0.52, "gap_on_a_mesh_that_misses_the_band_edges_eV": 2.18}}, {"height_ang": 9.73, "segregation_energy_eV": {"r2SCAN": 0.022}, "r2SCAN": {"without_the_guest": {"stacking": "cubic", "neighbours_ang": "4 S at 2.334", "bader_charge_e": 0.97}, "neighbours_ang": "4 S at 2.300", "move_off_the_site_ang": 0.0, "bader_charge_e": 0.52, "gap_on_a_mesh_that_misses_the_band_edges_eV": 2.18}}, {"height_ang": -12.07, "role": "the reference", "stands_at_eV": 0.0, "r2SCAN": {"without_the_guest": {"stacking": "cubic", "neighbours_ang": "4 S at 2.334", "bader_charge_e": 0.97}, "neighbours_ang": "4 S at 2.300", "move_off_the_site_ang": 0.0, "bader_charge_e": 0.52, "gap_on_a_mesh_that_misses_the_band_edges_eV": 2.2}}], "clean_fault_r2SCAN": {"energy_mJ_per_m2": 12.4, "expansion_along_the_normal_ang": 0.019, "volume_for_each_site_ang3": 19.59}, "perfect_crystal_r2SCAN": {"space_group": "F-43m (216)", "unstrained_cell_to_which_the_indices_refer": {"a_ang": 5.39, "b_ang": 5.39, "c_ang": 5.39, "alpha": 90.0, "beta": 90.0, "gamma": 90.0}, "bulk_modulus_at_fixed_shape_and_sites_GPa": 79, "unstrained_gap_eV": 2.71}, "structures_r2SCAN": {"about": "The atoms are those nearest the guest, in Å from it, with z along the fault's normal.", "cell_ang": [[11.435, -6.602, 0.0], [0.0, 13.203, 0.0], [0.0, 0.0, 24.915]], "at_a_height_of_0.39_ang": ["Cu 0.000 0.000 0.000", "S 0.000 0.000 2.291", "S -1.874 -1.082 -0.799", "S 0.000 2.164 -0.799", "S 1.874 -1.082 -0.799", "Zn -1.868 -1.079 3.071", "Zn 0.000 2.158 3.071", "Zn 1.869 -1.078 3.071", "Zn -1.863 3.276 -0.046", "Zn 1.864 3.276 -0.046", "Zn 3.769 -0.024 -0.046", "Zn -1.906 -3.253 -0.046", "Zn 1.906 -3.252 -0.046", "Zn -3.769 -0.025 -0.046", "Zn -1.901 -1.098 -3.096", "Zn 0.000 2.195 -3.096", "Zn 1.901 -1.098 -3.096", "S 0.000 0.000 -3.927"], "at_the_reference": ["Cu 0.000 0.000 0.000", "S 1.878 1.084 -0.765", "S 0.000 -2.168 -0.765", "S -1.877 1.084 -0.765", "S 0.000 0.000 2.301", "Zn -1.866 -1.077 3.086", "Zn 1.866 -1.077 3.086", "Zn 0.000 2.155 3.086", "Zn 1.906 1.100 -3.058", "Zn 0.000 -2.200 -3.058", "Zn -1.906 1.100 -3.058", "Zn 1.906 3.255 -0.020", "Zn 3.772 0.024 -0.020", "Zn -1.865 -3.278 -0.020", "Zn 1.865 -3.278 -0.019", "Zn -3.772 0.024 -0.020", "Zn -1.907 3.255 -0.020"]}, "run_times": ["r²SCAN relaxation of the perfect crystal, in the DFT code (2 atoms): 7 s on 8 vCPUs (AMD EPYC).", "r²SCAN relaxation of a fault, with single points of it and of the perfect crystal, in the DFT code, 2 runs (16 to 28 atoms): 29 to 82 s each on 16 vCPUs (AMD EPYC).", "a search of a guest's sites and forms on the learned potential PET-MAD (192 atoms): 75 s on 16 vCPUs (AMD EPYC).", "r²SCAN runs of the wide cell without a guest, in the DFT code, 2 runs (192 atoms): 38 to 81 s each on 16 vCPUs (AMD EPYC, AMD EPYC 9755).", "r²SCAN relaxation and single point of a guest at one site, in the DFT code, 6 runs (192 atoms): 711 to 845 s each on 16 vCPUs (AMD EPYC 9755).", "HSE06 single points on r²SCAN's structures, in the DFT code (192 atoms): 83 s on one H100.", "PBEsol search for the perfect crystal's volume, in the DFT code (2 atoms): 4 s on 8 vCPUs (AMD EPYC).", "PBEsol single points on r²SCAN's structures, in the DFT code, 4 runs (192 atoms): 203 to 235 s each on 16 vCPUs (AMD EPYC 9755)."]}